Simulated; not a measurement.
{"property": "energy of slip along a plane", "host": "PbTe", "host_structure": "rock-salt", "slip": "slip by 1/2[1 -1 0] on (1 1 0)", "series": ["The slip by 1/2[1 -1 0] on (1 1 0) in rock-salt crystals", "Slip in rock-salt PbTe"], "definition": "It's the generalised stacking-fault energy: the excess over the perfect crystal, for each unit of area, as the crystal above a plane slips on that below. Its highest value is the unstable fault energy, and isn't a dislocation's Peierls barrier. On the straight path the atoms and the cell relax only along the normal. Its second half mirrors its first. No atom relaxes along the vector, and the plane keeps its smallest cell, so a lower route may exist.", "method": "r²SCAN in our DFT code, with plane waves and PAW, in a leaning periodic cell of 20 atoms with no vacuum, and one slip plane in its 23 Å. The learned potential PET-MAD mapped 187 shifts, up to 1.6 Å to either side of the straight path. It found no route over 4% lower, and r²SCAN's top fell by under 2% when it was shaken and freed sideways. The plane waves faded out smoothly about a cutoff of 330 eV, with Gaussian smearing of 0.05 eV, and energies are taken to zero width. It was relaxed on 6×4×1 k-points, and its energy is on 10×7×1. Our DFT code's search for lower electronic states ran on each final structure, and included magnetic ones. HSE06, PBEsol and LDA repeated the highest points as single points on r²SCAN's structures, at 300, 300 and 300 eV. The structures were scaled by 0.986 for PBEsol and 0.976 for LDA, which brings the pure host to that functional's own volume. HSE06 took the coarser mesh, and its energies add r²SCAN's change from that to the finer one. As one of a random few per cent, r²SCAN's single points were repeated in VASP 6.6.1, at 520 eV and from our DFT code's moments, on the coarser mesh and with our DFT code's change to the finer one added. There is no spin–orbit coupling, and no vibration or temperature. Neighbours are listed out to 3.99 Å, or to 1.22 times the nearest one's distance if that is more.", "known_errors": "The energy of slip hasn't been checked against measurements. Cells half as long again moved six curves' tops by 0.3% on average. A search on a wider grid, with about four times the points, found no lower unbroken path for any of 20 curves drawn at random.", "doubts": ["Some of these results are doubtful; see the notes after them."], "geometry_r2SCAN": {"vector_in_the_printed_cells_ang": [4.621, 0.0, 0.0], "its_length_ang": 4.621, "gap_between_the_atomic_planes_ang": 2.31}, "straight_path": {"highest_energy_mJ_per_m2": {"r2SCAN": 319, "HSE06": 292, "PBEsol": 386, "LDA": 440, "r2SCAN in VASP": 322}, "agreement": "The methods agree on the sign. They span 148, or 42% of their mean size.", "its_share_of_the_vector": 0.5, "steepest_slope_r2SCAN_GPa": 3.02, "curve_r2SCAN": {"share_of_the_vector": [0.062, 0.125, 0.188, 0.25, 0.312, 0.375, 0.438, 0.5], "energy_mJ_per_m2": [48.7, 133, 201, 250, 283, 304, 316, 319], "restoring_stress_GPa": [2.74, 2.65, 1.95, 1.31, 0.86, 0.54, 0.25, 0.0], "expansion_along_the_normal_ang": [0.07, 0.27, 0.47, 0.64, 0.76, 0.84, 0.9, 0.92], "gap_on_the_mesh_eV": [1.25, 1.23, 1.24, 1.25, 1.26, 1.26, 1.27, 1.25], "shortest_distance_across_the_plane_ang": ["Pb–Te 3.17", "Te–Pb 3.19", "Pb–Te 3.22", "Pb–Te 3.26", "Pb–Te 3.29", "Pb–Te 3.30", "Pb–Te 3.32", "Pb–Te 3.32"]}, "at_the_highest_point_r2SCAN": {"on_the_coarser_mesh_mJ_per_m2": 312, "nearest_inequivalent_atoms": [{"element": "Pb", "height_ang": -1.83, "neighbours_ang": "2 Te at 3.130, 2 Te at 3.272, 1 Te at 3.322", "bader_charge_e": 0.76}, {"element": "Te", "height_ang": -1.66, "neighbours_ang": "2 Pb at 3.139, 2 Pb at 3.272, 1 Pb at 3.322", "bader_charge_e": -0.77}, {"element": "Te", "height_ang": 1.49, "neighbours_ang": "2 Pb at 3.139, 2 Pb at 3.272, 1 Pb at 3.322", "bader_charge_e": -0.77}, {"element": "Pb", "height_ang": 1.66, "neighbours_ang": "2 Te at 3.130, 2 Te at 3.272, 1 Te at 3.322", "bader_charge_e": 0.76}, {"element": "Pb", "height_ang": 3.61, "neighbours_ang": "2 Te at 3.139, 2 Te at 3.271, 2 Te at 3.411", "bader_charge_e": 0.77}, {"element": "Te", "height_ang": 3.77, "neighbours_ang": "2 Pb at 3.130, 2 Pb at 3.271, 2 Pb at 3.399", "bader_charge_e": -0.76}], "cell_ang": [[4.621, 0.0, 0.0], [0.0, 6.535, 0.0], [-2.31, 0.0, 24.019]], "atoms_ang": ["Pb 2.310 3.267 0.726", "Te 2.310 0.000 0.856", "Pb 0.000 0.000 3.312", "Te 0.000 3.267 3.177", "Pb 2.310 3.267 5.351", "Te 2.310 0.000 5.494", "Pb 0.000 0.000 8.004", "Te 0.000 3.267 7.844", "Pb 2.310 3.267 9.955", "Te 2.310 0.000 10.129", "Pb 2.310 0.000 13.451", "Te 2.310 3.267 13.277", "Pb 0.000 3.267 15.403", "Te 0.000 0.000 15.563", "Pb 2.310 0.000 18.056", "Te 2.310 3.267 17.912", "Pb 0.000 3.267 20.094", "Te 0.000 0.000 20.230", "Pb 2.310 0.000 22.681", "Te 2.310 3.267 22.551"]}}, "perfect_crystal_r2SCAN": {"space_group": "Fm-3m (225)", "unstrained_cell_to_which_the_indices_refer": {"a_ang": 6.535, "b_ang": 6.535, "c_ang": 6.535, "alpha": 90.0, "beta": 90.0, "gamma": 90.0}, "bulk_modulus_at_fixed_shape_and_sites_GPa": 42, "unstrained_gap_eV": 1.09, "atoms": [{"element": "Pb", "neighbours_ang": "6 Te at 3.267", "bader_charge_e": 0.78}, {"element": "Te", "neighbours_ang": "6 Pb at 3.267", "bader_charge_e": -0.78}]}, "notes_on_the_results": {"doubts": ["Bonds far from the fault changed by up to 0.11 Å (3%), so the crystal is soft or unstable, and the energy depends on the cell's height."]}, "run_times": ["r²SCAN relaxation of the perfect crystal, in our DFT code (2 atoms): 7 s on 8 vCPUs (AMD EPYC).", "a search of paths of slip on the learned potential PET-MAD (12 atoms): 36 s on 16 vCPUs (AMD EPYC).", "r²SCAN single points of the perfect crystal, in our DFT code (20 atoms): 52 s on 8 vCPUs (Intel Xeon).", "r²SCAN relaxations and single points along a slip, in our DFT code, 2 runs (20 atoms): 204 to 859 s each on 16 vCPUs (AMD EPYC 9755, Intel Xeon).", "HSE06 single points on r²SCAN's structures, in our DFT code (20 atoms): 356 s on 16 vCPUs (AMD EPYC 9755).", "PBEsol search for the perfect crystal's volume, in our DFT code (2 atoms): 6 s on 8 vCPUs (AMD EPYC 9755).", "PBEsol single points on r²SCAN's structures, in our DFT code (20 atoms): 103 s on 16 vCPUs (AMD EPYC 9755).", "LDA search for the perfect crystal's volume, in our DFT code (2 atoms): 6 s on 8 vCPUs (AMD EPYC 9755).", "LDA single points on r²SCAN's structures, in our DFT code (20 atoms): 131 s on 16 vCPUs (Intel Xeon Platinum 8488C)."]}